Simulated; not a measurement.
{"formula": "YMg9Cu2", "space_group": "I4_1/amd", "property": "plasma frequency and Fermi velocity", "method": {"name": "r²SCAN", "program": "The DFT code and BoltzTraP2 26.3.1", "known_error": "In our tests on 28 metals, its plasma frequencies missed the measured ones by 13% in the median and were mostly too high, most of all in the magnets Fe and FeSn, at 1.7 and 2.6 times the measured."}, "notes": ["BoltzTraP2 interpolated the bands from 780 irreducible k-points. The sums over the Fermi surface are at 300 K, without spin–orbit coupling. The plasma frequency is Drude's, unscreened. All electrons are taken to have one mean free path λ, which isn't calculated. Correlations that make electrons heavier are left out."], "values": {"plasma_frequency_eV": 3.54, "rms_fermi_velocity_1e5_m_per_s": 5.06, "resistivity_times_mean_free_path_1e-16_ohm_m2": 22.1, "lowest_plasma_frequency_eV": 2.99, "highest_plasma_frequency_eV": 3.79, "resistivity_times_mean_free_path_along_best_axis_1e-16_ohm_m2": 19.5, "resistivity_times_mean_free_path_along_worst_axis_1e-16_ohm_m2": 29.7}, "structure": {"origin_choice": 2, "cell": {"a": 11.672, "c": 7.393}, "sites": [["Y", "4a", 0, 0.75, 0.125], ["Mg", "4b", 0, 0.25, 0.375], ["Mg", "32i", 0.1218, 0.0535, 0.1859], ["Cu", "8d", 0, 0, 0.5]], "relaxed_in": "r²SCAN", "starting_structure": "a guess, made by putting other elements into a known structure and scaling its cell"}, "ground_state": {"method": "r²SCAN", "program": "dft", "energy_above_hull_meV_per_atom": 54, "magnetic_order": "none"}, "notes_on_the_results": {"notes": ["The plasma frequency is 3.79 eV in the ab plane and 2.99 along c, with a root mean square of 3.54. On their own k-mesh, these sums have 0.39 states per eV and atom at the Fermi level.", "The resistivity times λ is 19.5 × 10⁻¹⁶ Ω m² in the ab plane and 29.7 along c, with a harmonic mean of 22.1."]}, "run_times": {"this_property": ["r²SCAN single point with band energies, 9 runs (24 atoms, 96 k-points): from 18 s (bands at 26 k-points) to 75 s (bands at 320 k-points) on 16 vCPUs, summing to 7.1 min.", "BoltzTraP2, band interpolation and Boltzmann transport, 5 runs (24 atoms, 11 bands): from 3 s (26 irreducible k-points) to 8 s (780 irreducible k-points) on 4 vCPUs, summing to 22 s.", "Together these used 1.9 vCPU-hours."]}}